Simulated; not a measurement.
{"series": "Selective deposition: each precursor on a layer of SiMe₂(NMe₂)₂ [bis(dimethylamino)dimethylsilane] on hydroxylated monoclinic ZrO₂(-111), with 4.5 bridging OH per nm²", "what_changes": "the precursor", "about": "These values are gathered from the members' own records, and the series may have further members that aren't given here. A pair of members is compared in the methods that have both. The methods disagree on it if two put it in opposite orders, each by more than any stated margin, and it's otherwise too close to tell if one is within that margin. Signs are counted likewise. A percentage is null where the mean size is within the margin. Agreement between methods doesn't show that they're right.", "quantities": [{"quantity": "the whole precursor's adsorption energy on the full layer, in eV", "methods_and_checks": ["Plane-wave PAW DFT on slabs in the DFT code. Learned potentials proposed the structures, r²SCAN+rVV10 converged them, and any other method is a single point on those. Energies have no zero-point terms. Each member has the fastest of its searched reactions, by transition-state theory at 250 °C and 10 Pa, so the sort can change along the series. A product can fall back until its by-product leaves, or until a further step uses it up, which is assumed to take a second. An H atom that splits off an arriving molecule on a metal is assumed not to return. The layer is one packing in a small periodic cell, on an ideal slab, and a missing molecule repeats in every cell. A real layer has a range of gaps, and boundaries and dirt, and can spread aside to make room. A co-reactant can also change it, as by hydrolysing a silane's remaining ligands. So these numbers don't say whether a real film grows. No barrier in a layer has been checked against a measurement. Forty cases on layers were searched again, from another seed and with twice the effort. In r²SCAN+rVV10, 76 bound states moved by 0.06 eV on average (5% of the binding), and three were lower by 0.2 to 0.9 eV. 126 reactions' tops moved by 0.15 eV (13% of their mean distance from the gas's level): 12 were lower by 0.2 to 1.3 eV, and 14 higher by 0.2 to 1.0. So the fastest rate at 250 °C moved over a hundredfold on 17 of 75 faces. Both searches share their potentials and their rules for sites, and can miss the same path. These are calculated steps on ideal slabs, and no forecast of whether or where a film grows, even where the methods agree. A rule that we built on such steps called 22 of 50 published cases of selective deposition rightly (44%), where always saying “no selectivity” gets 25."], "members": [{"member": "Hf(NMe₂)₄ [tetrakis(dimethylamido)hafnium]", "r²SCAN+rVV10": -0.57, "rev-vdW-DF2": -0.47, "optB88-vdW": -0.76, "HSE06-D3(BJ)": -0.64, "ωB97M-V": -0.67}, {"member": "HfCl₄ [hafnium tetrachloride]", "r²SCAN+rVV10": -0.37, "rev-vdW-DF2": -0.31, "optB88-vdW": -0.47, "HSE06-D3(BJ)": -0.48, "ωB97M-V": -0.41}, {"member": "MoO₂Cl₂ [dichlorodioxomolybdenum]", "r²SCAN+rVV10": -0.35, "rev-vdW-DF2": -0.29, "optB88-vdW": -0.43, "HSE06-D3(BJ)": -0.46}, {"member": "Zr(NMe₂)₄ [tetrakis(dimethylamido)zirconium]", "r²SCAN+rVV10": -0.62, "rev-vdW-DF2": -0.54, "optB88-vdW": -0.82, "HSE06-D3(BJ)": -0.7, "ωB97M-V": -0.7}]}, {"quantity": "the energy of the fastest reaction's top on the full layer, from the reactants, in eV", "methods_and_checks": ["Plane-wave PAW DFT on slabs in the DFT code. Learned potentials proposed the structures, r²SCAN+rVV10 converged them, and any other method is a single point on those. Energies have no zero-point terms. Each member has the fastest of its searched reactions, by transition-state theory at 250 °C and 10 Pa, so the sort can change along the series. A product can fall back until its by-product leaves, or until a further step uses it up, which is assumed to take a second. An H atom that splits off an arriving molecule on a metal is assumed not to return. The layer is one packing in a small periodic cell, on an ideal slab, and a missing molecule repeats in every cell. A real layer has a range of gaps, and boundaries and dirt, and can spread aside to make room. A co-reactant can also change it, as by hydrolysing a silane's remaining ligands. So these numbers don't say whether a real film grows. No barrier in a layer has been checked against a measurement. Forty cases on layers were searched again, from another seed and with twice the effort. In r²SCAN+rVV10, 76 bound states moved by 0.06 eV on average (5% of the binding), and three were lower by 0.2 to 0.9 eV. 126 reactions' tops moved by 0.15 eV (13% of their mean distance from the gas's level): 12 were lower by 0.2 to 1.3 eV, and 14 higher by 0.2 to 1.0. So the fastest rate at 250 °C moved over a hundredfold on 17 of 75 faces. Both searches share their potentials and their rules for sites, and can miss the same path. These are calculated steps on ideal slabs, and no forecast of whether or where a film grows, even where the methods agree. A rule that we built on such steps called 22 of 50 published cases of selective deposition rightly (44%), where always saying “no selectivity” gets 25."], "members": [{"member": "Hf(NMe₂)₄ [tetrakis(dimethylamido)hafnium]", "note": "O–[C₄H₁₂NSi]* + Hf(NMe₂)₄ → O–Hf(NMe₂)₃* + [C₄H₁₂NSi]NMe₂*, where the inhibitor's group is in square brackets. Its top is a constrained structure, and no saddle.", "rev-vdW-DF2": 3.59, "optB88-vdW": 3.2, "HSE06-D3(BJ)": 3.36, "ωB97M-V": 2.96}, {"member": "HfCl₄ [hafnium tetrachloride]", "note": "O–H* + HfCl₄ → O–HfCl₃* + HCl. Its top is a constrained structure, and no saddle. The path was still rising at its top, so the true one may be higher, unless that rise was only the springs' strain. Somewhere on its path other bonds changed too, or an inhibitor was pushed up.", "rev-vdW-DF2": 2.51, "optB88-vdW": 2.33, "HSE06-D3(BJ)": 2.12, "ωB97M-V": 2.22}, {"member": "MoO₂Cl₂ [dichlorodioxomolybdenum]", "note": "O–H* + MoO₂Cl₂ → O–MoO₂Cl* + HCl. Somewhere on its path other bonds changed too, or an inhibitor was pushed up.", "rev-vdW-DF2": 1.73, "optB88-vdW": 1.5, "HSE06-D3(BJ)": 1.25}, {"member": "Zr(NMe₂)₄ [tetrakis(dimethylamido)zirconium]", "note": "O–[C₄H₁₂NSi]* + Zr(NMe₂)₄ → O–Zr(NMe₂)₃* + [C₄H₁₂NSi]NMe₂*, where the inhibitor's group is in square brackets. Its top is a constrained structure, and no saddle.", "rev-vdW-DF2": 3.54, "optB88-vdW": 3.15, "HSE06-D3(BJ)": 3.33, "ωB97M-V": 2.93}]}, {"quantity": "the whole precursor's adsorption energy on the layer with one molecule missing, in eV", "methods_and_checks": ["Plane-wave PAW DFT on slabs in the DFT code. Learned potentials proposed the structures, r²SCAN+rVV10 converged them, and any other method is a single point on those. Energies have no zero-point terms. Each member has the fastest of its searched reactions, by transition-state theory at 250 °C and 10 Pa, so the sort can change along the series. A product can fall back until its by-product leaves, or until a further step uses it up, which is assumed to take a second. An H atom that splits off an arriving molecule on a metal is assumed not to return. The layer is one packing in a small periodic cell, on an ideal slab, and a missing molecule repeats in every cell. A real layer has a range of gaps, and boundaries and dirt, and can spread aside to make room. A co-reactant can also change it, as by hydrolysing a silane's remaining ligands. So these numbers don't say whether a real film grows. No barrier in a layer has been checked against a measurement. Forty cases on layers were searched again, from another seed and with twice the effort. In r²SCAN+rVV10, 76 bound states moved by 0.06 eV on average (5% of the binding), and three were lower by 0.2 to 0.9 eV. 126 reactions' tops moved by 0.15 eV (13% of their mean distance from the gas's level): 12 were lower by 0.2 to 1.3 eV, and 14 higher by 0.2 to 1.0. So the fastest rate at 250 °C moved over a hundredfold on 17 of 75 faces. Both searches share their potentials and their rules for sites, and can miss the same path. These are calculated steps on ideal slabs, and no forecast of whether or where a film grows, even where the methods agree. A rule that we built on such steps called 22 of 50 published cases of selective deposition rightly (44%), where always saying “no selectivity” gets 25."], "members": [{"member": "Hf(NMe₂)₄ [tetrakis(dimethylamido)hafnium]", "r²SCAN+rVV10": -1.99, "rev-vdW-DF2": -1.46, "optB88-vdW": -1.96, "HSE06-D3(BJ)": -2.1, "ωB97M-V": -2.29}, {"member": "HfCl₄ [hafnium tetrachloride]", "r²SCAN+rVV10": -3.29, "rev-vdW-DF2": -2.75, "optB88-vdW": -3.03, "HSE06-D3(BJ)": -3.61, "ωB97M-V": -3.58}, {"member": "MoO₂Cl₂ [dichlorodioxomolybdenum]", "rev-vdW-DF2": -2.34, "optB88-vdW": -2.58, "HSE06-D3(BJ)": -3.01}, {"member": "Zr(NMe₂)₄ [tetrakis(dimethylamido)zirconium]", "r²SCAN+rVV10": -2.08, "rev-vdW-DF2": -1.56, "optB88-vdW": -2.06, "HSE06-D3(BJ)": -2.18, "ωB97M-V": -2.36}]}, {"quantity": "the energy of the fastest reaction's top on the layer with one molecule missing, from the reactants, in eV", "methods_and_checks": ["Plane-wave PAW DFT on slabs in the DFT code. Learned potentials proposed the structures, r²SCAN+rVV10 converged them, and any other method is a single point on those. Energies have no zero-point terms. Each member has the fastest of its searched reactions, by transition-state theory at 250 °C and 10 Pa, so the sort can change along the series. A product can fall back until its by-product leaves, or until a further step uses it up, which is assumed to take a second. An H atom that splits off an arriving molecule on a metal is assumed not to return. The layer is one packing in a small periodic cell, on an ideal slab, and a missing molecule repeats in every cell. A real layer has a range of gaps, and boundaries and dirt, and can spread aside to make room. A co-reactant can also change it, as by hydrolysing a silane's remaining ligands. So these numbers don't say whether a real film grows. No barrier in a layer has been checked against a measurement. Forty cases on layers were searched again, from another seed and with twice the effort. In r²SCAN+rVV10, 76 bound states moved by 0.06 eV on average (5% of the binding), and three were lower by 0.2 to 0.9 eV. 126 reactions' tops moved by 0.15 eV (13% of their mean distance from the gas's level): 12 were lower by 0.2 to 1.3 eV, and 14 higher by 0.2 to 1.0. So the fastest rate at 250 °C moved over a hundredfold on 17 of 75 faces. Both searches share their potentials and their rules for sites, and can miss the same path. These are calculated steps on ideal slabs, and no forecast of whether or where a film grows, even where the methods agree. A rule that we built on such steps called 22 of 50 published cases of selective deposition rightly (44%), where always saying “no selectivity” gets 25."], "members": [{"member": "Hf(NMe₂)₄ [tetrakis(dimethylamido)hafnium]", "note": "O–H* + Hf(NMe₂)₄ → O–Hf(NMe₂)₃* + HNMe₂.", "r²SCAN+rVV10": -1.53, "rev-vdW-DF2": -0.99, "optB88-vdW": -1.46, "HSE06-D3(BJ)": -1.63, "ωB97M-V": -1.77}, {"member": "HfCl₄ [hafnium tetrachloride]", "note": "O–H* + HfCl₄ → O–HfCl₃* + HCl.", "r²SCAN+rVV10": -2.15, "rev-vdW-DF2": -1.74, "optB88-vdW": -1.99, "HSE06-D3(BJ)": -2.52, "ωB97M-V": -2.28}, {"member": "MoO₂Cl₂ [dichlorodioxomolybdenum]", "note": "O–H* + MoO₂Cl₂ → O–MoO₂Cl* + HCl. Its top is a constrained structure, and no saddle.", "r²SCAN+rVV10": -2.19, "rev-vdW-DF2": -1.75, "optB88-vdW": -1.99, "HSE06-D3(BJ)": -2.48}, {"member": "Zr(NMe₂)₄ [tetrakis(dimethylamido)zirconium]", "note": "O–H* + Zr(NMe₂)₄ → O–Zr(NMe₂)₃* + HNMe₂.", "r²SCAN+rVV10": -1.64, "rev-vdW-DF2": -1.09, "optB88-vdW": -1.55, "HSE06-D3(BJ)": -1.73, "ωB97M-V": -1.86}]}]}